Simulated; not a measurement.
{"material": "R-3c AlF₃(0001) on C2/c Nb₂O₅(100)", "family": "junctions of semiconductors and insulators", "design": {"substrate": "Nb2O5", "film": "AlF3", "fit": 1}, "method": "One abrupt interface between two stoichiometric slabs in vacuum, at 0 K, with the film strained to the substrate. Indices are on the axes of each space group's standard setting. Each crystal was relaxed beforehand in r²SCAN+rVV10 in VASP. The learned potential PET-MAD ranked its faces and endings, and with D3 chose the arrangement, and but for magnetic metals and some other magnets set the film's thinning and inner displacements and each slab's far face, which DFT holds as they are. r²SCAN+rVV10 in our DFT code (PAW, 480 eV, dipole correction) relaxed up to 6 Å on each side of the interface, and the same atoms of each slab alone, for up to three pairs of endings. The values are those of the pair with the highest work of separation less the cost of its two cuts, which is the potential's less what the bare slabs gain in DFT. That pair's bare film is then compared, by its shape, with a table, made once beforehand, of the substrates that this library's calculations relaxed for the same cut of its face. Here the most like of them lies clearly above the lowest in a cell that tiles this one, of those with no more paired anions. So the film is also started from that lowest slab, strained to fit, and relaxed and run in the same way as the search's. It ends 0.16 J/m² lower, so the work of separation, the film's bare levels and the dipole are that film's. The field that carries the film's band edges to the interface in the joined cell is still fitted with the search's own film. Band edges are those of the unstrained bulk crystals in HSE06, plus any spin–orbit shift, lined up by the atoms' potentials in each slab's middle, and followed to the interface along any field there. The spin–orbit shifts of Nb₂O₅ are from r²SCAN in VASP.", "check_against_measurements": {"summary": "The valence offsets were compared with published measurements on 103 pairs, whatever face was measured, and the conduction offsets on 40, many of them derived from measured gaps. They were 0.91 and 0.93 eV off (root mean square). Half of the valence offsets were within 0.38 eV, but 19 missed by over 1 eV, and the worst by 3.9 eV. Sorted afterwards, those with a face that is said to be made neutral by a partly filled plane, or with a warning of a field, did no better than predicting no change, and those with a gap of over 6 eV were about 1.2 eV off. The work and the dipole are unchecked. About a fifth of the library was added after this comparison: most of its magnets, ordered alloys and semimetals, every crystal of over 24 atoms, and those with Pr, Nd or a noble gas.", "properties": {"valence offset": {"bar": "missed, with a mean error in a change of 0.92 eV, against a bar of 0.35 and 1.76 for predicting no change", "least_change_taken_as_resolved": "0.95 eV"}, "conduction offset": {"bar": "missed, with a mean error in a change of 0.70 eV, against a bar of 0.35 and 1.42 for predicting no change", "least_change_taken_as_resolved": "0.95 eV"}}}, "known_limit": "Our DFT code often warns that a k-mesh, which is shifted off Γ, lacks the crystal's symmetry. For 107 bulk crystals with that warning, the HSE06 gaps were within 0.1 eV of VASP's. Its effect on the slabs is untested.", "warnings": ["Nothing tests how far the two crystals would react in time, or whether this interface could be grown. Other faces, endings or oxygen contents can give very different values."], "caution": "Some of these results are doubtful; see the notes after them.", "substrate": {"formula": "Nb2O5", "space_group": "C2/c", "lattice_lengths_A": [12.77, 4.868, 5.545], "face": "(100)", "cells_in_the_ending": 1, "outer_planes_before_relaxing": "O₂, Nb₂ at 0.8 Å, O₂ at 1.2 Å, O₂ at 2.5 Å", "on_the_relaxed_bare_face": "each element's outermost atom lies at a depth of 0.0 Å for O and 0.8 Å for Nb", "hse06_gap_eV": 4.1, "r2scan_rvv10_gap_without_spin_orbit_coupling_eV": 3.09, "spin_orbit_coupling_included": true, "bare_ionisation_energy_eV": 8.77, "bare_electron_affinity_eV": 4.67}, "film": {"formula": "AlF3", "space_group": "R-3c", "lattice_lengths_A": [4.795, 4.795, 12.48], "face": "(0001)", "cells_in_the_ending": 2, "outer_planes_before_relaxing": "F₃, Al₂ at 1.0 Å, F₆ at 2.1 Å", "on_the_relaxed_bare_face": "each element's outermost atom lies at a depth of 0.0 Å for F and 1.2 Å for Al", "note": "The lattice lengths are the unstrained crystal's, and the bare levels the strained film's.", "hse06_gap_eV": 10.75, "r2scan_rvv10_gap_without_spin_orbit_coupling_eV": 9.22, "spin_orbit_coupling_included": false, "bare_ionisation_energy_eV": 14.03, "bare_electron_affinity_eV": 3.29}, "fit": "4 cells of AlF₃(0001) on 3 of Nb₂O₅(100), with [11-20] along [010], in 81.0 Å² and 270 atoms; the film is strained by +1.5% and +0.1% in the plane and −0.6% along its normal", "values": {"valence_offset_eV": -2.8, "conduction_offset_eV": 3.85, "work_of_separation_J_per_m2": 1.17, "shortest_distance_across_A": 1.85, "interface_dipole_eV": 2.46, "alignment": "straddling (type I), with the lower conduction edge in Nb₂O₅ and the higher valence edge in Nb₂O₅"}, "standard_errors": {}, "definitions": {"valence_offset_eV": "The film's valence edge less the substrate's.", "conduction_offset_eV": "The film's conduction edge less the substrate's.", "work_of_separation_J_per_m2": "The energy to part the interface into two relaxed slabs, with the film still strained.", "shortest_distance_across_A": "The shortest distance between an atom of the substrate and one of the film.", "interface_dipole_eV": "How far joining raises the film's levels against the substrate's, from where a common vacuum level puts them."}, "search": ["the learned potential PET-MAD, with D3's dispersion, relaxed 32 placings of 2 pairs of endings, and has a work of separation of 1.20 J/m² for this one, against its own bare slabs", "Nb₂O₅ ends, before relaxing and in one cell of its face, in O₂, Nb₂ at 0.8 Å, O₂ at 1.2 Å, O₂ at 2.5 Å", "AlF₃(0001) is made neutral by a partly filled outer plane, and ends, before relaxing and in 2 cells of its face, in F₃, Al₂ at 1.0 Å, F₆ at 2.1 Å"], "other_endings": ["with AlF₃ ending in F, Al at 1.0 Å, F₅ at 2.1 Å, the search's own cells rank 0.36 J/m² behind in the same DFT, and that pair was taken no further"], "bonding": "shortest distance across 1.85 Å (Al–O, the film's atom first); contacts within 1.17 times their covalent radii and 0.7 Å of both atoms' shortest: Al–O 3.7 per nm² at 1.85–1.87 Å, F–Nb 7.4 per nm² at 2.10–2.19 Å", "structure": {"cell_A": [[4.868, 0.0, 0.0], [0.0, 16.634, 0.0], [0.0, 0.0, 51.2]], "symbols": "O O Nb Nb O O O O O O Nb Nb O O O O Nb Nb O O O O O O Nb Nb O O O O Nb Nb O O O O O O Nb Nb O O O O Nb Nb O O O O O O Nb Nb O O O O Nb Nb O O O O O O Nb Nb O O O O Nb Nb O O O O O O Nb Nb O O O O Nb Nb O O O O O O Nb Nb O O O O Nb Nb O O O O O O Nb Nb O O O O Nb Nb O O O O O O Nb Nb O O F F F Al Al F F F F F F Al Al F F F F F F Al Al F F F F F F Al Al F F F F F F Al Al F F F F F F Al Al F F F F F F Al Al F F F F F F Al Al F F F F F F Al Al F F F F F F Al Al F F F F F F Al Al F F F F F F Al Al F F F F F F Al Al F F F F F F Al Al F F F F F F Al Al F F F F F F Al Al F F F F F F Al Al F F F F F F Al Al F F F", "substrate_atoms": 126, "positions_from_the_learned_potential_A": [[0.14, 5.12, 6.83], [4.73, 2.35, 6.83], [1.08, 3.54, 7.63], [3.78, 0.77, 7.63], [2.33, 2.12, 7.62], [2.54, 4.9, 7.61], [4.35, 0.87, 9.42], [0.51, 3.64, 9.42], [2.71, 2.78, 10.76], [2.15, 5.55, 10.76], [3.68, 1.32, 11.16], [1.18, 4.09, 11.16], [4.52, 4.97, 11.97], [0.35, 2.2, 11.97], [2.79, 1.14, 13.06], [2.08, 3.91, 13.06], [3.61, 4.81, 13.87], [1.26, 2.03, 13.87], [4.59, 3.34, 14.26], [0.28, 0.57, 14.26], [1.95, 2.5, 15.59], [2.92, 5.27, 15.59], [0.28, 4.43, 16.93], [4.59, 1.66, 16.93], [1.26, 2.97, 17.32], [3.61, 0.19, 17.32], [2.08, 1.09, 18.13], [2.79, 3.86, 18.13], [0.34, 2.81, 19.23], [4.52, 0.02, 19.21], [1.18, 0.91, 20.01], [3.69, 3.7, 20.06], [2.15, 5.0, 20.43], [2.71, 2.24, 20.41], [4.35, 4.21, 21.82], [0.42, 1.36, 21.71], [2.55, 0.2, 23.08], [2.26, 3.01, 23.11], [3.71, 4.36, 23.6], [1.11, 1.64, 23.44], [4.69, 2.73, 24.24], [4.78, 5.58, 24.65], [0.14, 10.67, 6.83], [4.73, 7.89, 6.83], [1.08, 9.08, 7.63], [3.78, 6.31, 7.63], [2.33, 7.67, 7.62], [2.54, 10.44, 7.61], [4.35, 6.41, 9.42], [0.51, 9.19, 9.42], [2.71, 8.32, 10.76], [2.15, 11.09, 10.76], [3.68, 6.86, 11.16], [1.18, 9.64, 11.16], [4.52, 10.52, 11.97], [0.35, 7.74, 11.97], [2.79, 6.69, 13.06], [2.08, 9.46, 13.06], [3.61, 10.35, 13.87], [1.26, 7.58, 13.87], [4.59, 8.89, 14.26], [0.28, 6.12, 14.26], [1.95, 8.04, 15.59], [2.92, 10.82, 15.59], [0.28, 9.97, 16.93], [4.59, 7.2, 16.93], [1.26, 8.51, 17.32], [3.61, 5.74, 17.32], [2.08, 6.63, 18.13], [2.79, 9.4, 18.13], [0.34, 8.34, 19.21], [4.51, 5.56, 19.22], [1.17, 6.45, 20.02], [3.68, 9.23, 20.03], [2.16, 10.56, 20.42], [2.69, 7.77, 20.42], [4.42, 9.62, 21.76], [0.41, 6.87, 21.72], [2.4, 5.72, 23.36], [2.19, 8.59, 23.1], [3.78, 9.88, 23.52], [1.15, 7.19, 23.45], [4.51, 8.09, 24.39], [0.19, 11.03, 24.29], [0.14, 16.21, 6.83], [4.73, 13.44, 6.83], [1.08, 14.63, 7.63], [3.78, 11.86, 7.63], [2.33, 13.21, 7.62], [2.54, 15.99, 7.61], [4.35, 11.96, 9.42], [0.51, 14.73, 9.42], [2.71, 13.87, 10.76], [2.15, 0.01, 10.76], [3.68, 12.41, 11.16], [1.18, 15.18, 11.16], [4.52, 16.06, 11.97], [0.35, 13.29, 11.97], [2.79, 12.23, 13.06], [2.08, 15.0, 13.06], [3.61, 15.89, 13.87], [1.26, 13.12, 13.87], [4.59, 14.43, 14.26], [0.28, 11.66, 14.26], [1.95, 13.59, 15.59], [2.92, 16.36, 15.59], [0.28, 15.52, 16.93], [4.59, 12.75, 16.93], [1.26, 14.06, 17.32], [3.61, 11.28, 17.32], [2.08, 12.18, 18.13], [2.79, 14.95, 18.13], [0.36, 13.88, 19.23], [4.53, 11.13, 19.24], [1.18, 12.02, 20.06], [3.7, 14.78, 20.04], [2.16, 16.09, 20.41], [2.72, 13.32, 20.43], [4.4, 15.24, 21.76], [0.54, 12.5, 21.83], [2.6, 11.24, 23.14], [2.58, 13.91, 23.29], [3.64, 15.47, 23.49], [1.21, 12.61, 23.6], [0.24, 14.0, 24.61], [0.17, 16.5, 24.44], [4.79, 3.88, 44.37], [1.84, 1.47, 43.72], [2.82, 15.68, 44.18], [4.85, 3.96, 42.75], [2.34, 0.06, 42.96], [3.45, 0.94, 41.87], [0.91, 0.03, 41.85], [0.44, 2.6, 41.81], [1.0, 5.13, 41.97], [3.36, 4.34, 41.96], [2.86, 15.16, 41.77], [4.84, 1.15, 40.8], [2.42, 5.45, 40.84], [1.43, 1.48, 39.78], [3.86, 2.3, 39.78], [4.35, 16.43, 39.75], [3.87, 5.61, 39.78], [1.4, 6.44, 39.77], [1.94, 3.98, 39.84], [2.4, 2.59, 38.75], [4.83, 15.05, 38.73], [0.95, 16.15, 37.71], [3.38, 15.34, 37.7], [2.88, 1.19, 37.7], [3.39, 3.68, 37.71], [0.94, 2.86, 37.7], [0.45, 5.35, 37.7], [2.4, 16.44, 36.67], [4.83, 3.96, 36.67], [3.85, 0.08, 35.64], [1.42, 0.91, 35.64], [1.92, 15.05, 35.64], [1.42, 4.24, 35.64], [3.85, 5.07, 35.64], [4.35, 2.58, 35.64], [4.83, 1.19, 34.6], [2.4, 5.35, 34.6], [3.39, 6.45, 33.57], [0.94, 5.63, 33.57], [0.45, 16.44, 33.57], [0.95, 2.29, 33.57], [3.38, 1.47, 33.57], [2.88, 3.97, 33.57], [4.83, 15.05, 32.53], [2.4, 2.58, 32.53], [1.42, 15.33, 31.5], [3.85, 16.16, 31.5], [4.35, 5.35, 31.5], [3.85, 2.86, 31.5], [1.42, 3.68, 31.5], [1.92, 1.19, 31.5], [2.41, 16.41, 30.46], [4.84, 3.97, 30.45], [1.08, 5.07, 29.58], [3.53, 4.4, 29.27], [2.88, 15.05, 29.39], [3.4, 0.81, 29.3], [0.94, 0.02, 29.45], [0.36, 2.52, 29.44], [2.32, 5.44, 28.33], [0.04, 1.08, 28.35], [3.46, 5.91, 26.99], [0.96, 6.2, 27.45], [1.83, 3.87, 27.59], [1.61, 1.5, 27.57], [4.04, 2.27, 27.23], [4.75, 16.47, 27.03], [0.78, 15.34, 25.76], [2.49, 2.64, 26.55], [2.76, 3.95, 25.46], [2.5, 15.54, 25.36], [2.17, 1.53, 25.29], [4.79, 12.2, 44.37], [1.84, 9.79, 43.72], [2.82, 7.37, 44.18], [4.85, 12.27, 42.75], [2.34, 8.38, 42.96], [3.45, 9.26, 41.87], [0.91, 8.35, 41.85], [0.44, 10.92, 41.81], [1.0, 13.44, 41.97], [3.36, 12.65, 41.96], [2.86, 6.84, 41.77], [4.84, 9.47, 40.8], [2.42, 13.76, 40.84], [1.43, 9.79, 39.78], [3.86, 10.62, 39.78], [4.35, 8.11, 39.75], [3.87, 13.93, 39.78], [1.4, 14.76, 39.77], [1.94, 12.3, 39.84], [2.4, 10.91, 38.75], [4.83, 6.73, 38.73], [0.95, 7.84, 37.71], [3.38, 7.02, 37.7], [2.88, 9.51, 37.7], [3.39, 11.99, 37.71], [0.94, 11.18, 37.7], [0.45, 13.67, 37.7], [2.4, 8.12, 36.67], [4.83, 12.28, 36.67], [3.85, 8.4, 35.64], [1.42, 9.22, 35.64], [1.92, 6.74, 35.64], [1.42, 12.56, 35.64], [3.85, 13.38, 35.64], [4.35, 10.89, 35.64], [4.83, 9.51, 34.6], [2.4, 13.67, 34.6], [3.39, 14.77, 33.57], [0.94, 13.95, 33.57], [0.45, 8.12, 33.57], [0.95, 10.61, 33.57], [3.38, 9.79, 33.57], [2.88, 12.28, 33.57], [4.83, 6.74, 32.53], [2.4, 10.9, 32.53], [1.42, 7.02, 31.5], [3.85, 7.84, 31.5], [4.35, 13.67, 31.5], [3.85, 11.17, 31.5], [1.42, 12.0, 31.5], [1.92, 9.51, 31.5], [2.38, 8.13, 30.46], [4.84, 12.29, 30.45], [0.96, 13.44, 29.51], [3.37, 12.55, 29.49], [2.86, 6.81, 29.33], [3.34, 9.22, 29.36], [0.91, 8.37, 29.41], [0.42, 10.83, 29.48], [2.4, 13.64, 28.38], [4.82, 9.49, 28.38], [3.7, 13.75, 27.28], [1.31, 14.56, 27.26], [1.73, 12.09, 27.71], [1.4, 9.75, 27.34], [3.93, 10.74, 27.39], [4.37, 8.22, 27.15], [4.8, 6.84, 26.05], [2.41, 10.99, 26.57], [2.3, 12.28, 25.43], [1.63, 7.26, 25.5], [2.77, 9.81, 25.37]], "relaxed_positions_A": [[0.14, 5.12, 6.83], [4.73, 2.35, 6.83], [1.08, 3.54, 7.63], [3.78, 0.77, 7.63], [2.33, 2.12, 7.62], [2.54, 4.9, 7.61], [4.35, 0.87, 9.42], [0.51, 3.64, 9.42], [2.71, 2.78, 10.76], [2.15, 5.55, 10.76], [3.68, 1.32, 11.16], [1.18, 4.09, 11.16], [4.52, 4.97, 11.97], [0.35, 2.2, 11.97], [2.79, 1.14, 13.06], [2.08, 3.91, 13.06], [3.61, 4.81, 13.87], [1.26, 2.03, 13.87], [4.59, 3.34, 14.26], [0.28, 0.57, 14.26], [1.95, 2.5, 15.59], [2.92, 5.27, 15.59], [0.28, 4.43, 16.93], [4.59, 1.66, 16.93], [1.26, 2.97, 17.32], [3.61, 0.19, 17.32], [2.08, 1.09, 18.13], [2.79, 3.86, 18.13], [0.34, 2.81, 19.23], [4.52, 0.02, 19.21], [1.18, 0.92, 20.02], [3.69, 3.71, 20.07], [2.15, 5.01, 20.43], [2.7, 2.25, 20.42], [4.35, 4.21, 21.82], [0.4, 1.36, 21.71], [2.54, 0.19, 23.06], [2.28, 2.99, 23.11], [3.69, 4.37, 23.6], [1.11, 1.64, 23.44], [4.71, 2.74, 24.24], [4.75, 5.6, 24.66], [0.14, 10.67, 6.83], [4.73, 7.89, 6.83], [1.08, 9.08, 7.63], [3.78, 6.31, 7.63], [2.33, 7.67, 7.62], [2.54, 10.44, 7.61], [4.35, 6.41, 9.42], [0.51, 9.19, 9.42], [2.71, 8.32, 10.76], [2.15, 11.09, 10.76], [3.68, 6.86, 11.16], [1.18, 9.64, 11.16], [4.52, 10.52, 11.97], [0.35, 7.74, 11.97], [2.79, 6.69, 13.06], [2.08, 9.46, 13.06], [3.61, 10.35, 13.87], [1.26, 7.58, 13.87], [4.59, 8.89, 14.26], [0.28, 6.12, 14.26], [1.95, 8.04, 15.59], [2.92, 10.82, 15.59], [0.28, 9.97, 16.93], [4.59, 7.2, 16.93], [1.26, 8.51, 17.32], [3.61, 5.74, 17.32], [2.08, 6.63, 18.13], [2.79, 9.4, 18.13], [0.34, 8.34, 19.21], [4.51, 5.56, 19.22], [1.17, 6.46, 20.02], [3.69, 9.23, 20.03], [2.17, 10.57, 20.42], [2.69, 7.78, 20.42], [4.44, 9.64, 21.74], [0.39, 6.87, 21.71], [2.38, 5.71, 23.37], [2.21, 8.58, 23.07], [3.78, 9.89, 23.5], [1.14, 7.21, 23.44], [4.53, 8.13, 24.33], [0.17, 11.06, 24.28], [0.14, 16.21, 6.83], [4.73, 13.44, 6.83], [1.08, 14.63, 7.63], [3.78, 11.86, 7.63], [2.33, 13.21, 7.62], [2.54, 15.99, 7.61], [4.35, 11.96, 9.42], [0.51, 14.73, 9.42], [2.71, 13.87, 10.76], [2.15, 0.01, 10.76], [3.68, 12.41, 11.16], [1.18, 15.18, 11.16], [4.52, 16.06, 11.97], [0.35, 13.29, 11.97], [2.79, 12.23, 13.06], [2.08, 15.0, 13.06], [3.61, 15.89, 13.87], [1.26, 13.12, 13.87], [4.59, 14.43, 14.26], [0.28, 11.66, 14.26], [1.95, 13.59, 15.59], [2.92, 16.36, 15.59], [0.28, 15.52, 16.93], [4.59, 12.75, 16.93], [1.26, 14.06, 17.32], [3.61, 11.28, 17.32], [2.08, 12.18, 18.13], [2.79, 14.95, 18.13], [0.35, 13.88, 19.23], [4.53, 11.12, 19.24], [1.18, 12.02, 20.07], [3.7, 14.79, 20.04], [2.17, 16.1, 20.41], [2.72, 13.33, 20.43], [4.42, 15.23, 21.76], [0.52, 12.51, 21.82], [2.57, 11.23, 23.12], [2.59, 13.9, 23.3], [3.65, 15.47, 23.48], [1.2, 12.62, 23.59], [0.24, 14.01, 24.6], [0.17, 16.51, 24.44], [4.79, 3.86, 44.36], [1.85, 1.45, 43.71], [2.82, 15.66, 44.16], [4.86, 3.94, 42.74], [2.34, 0.04, 42.95], [3.46, 0.92, 41.86], [0.92, 0.01, 41.83], [0.45, 2.58, 41.8], [1.0, 5.11, 41.96], [3.36, 4.32, 41.95], [2.86, 15.14, 41.76], [4.85, 1.13, 40.79], [2.43, 5.43, 40.82], [1.44, 1.46, 39.77], [3.87, 2.28, 39.77], [4.35, 16.41, 39.74], [3.87, 5.59, 39.76], [1.4, 6.42, 39.76], [1.94, 3.96, 39.82], [2.41, 2.57, 38.74], [4.83, 15.03, 38.71], [0.96, 16.13, 37.69], [3.38, 15.32, 37.69], [2.89, 1.17, 37.69], [3.39, 3.66, 37.69], [0.95, 2.84, 37.69], [0.45, 5.33, 37.69], [2.41, 16.42, 36.66], [4.84, 3.94, 36.66], [3.86, 0.06, 35.62], [1.43, 0.89, 35.62], [1.93, 15.03, 35.62], [1.42, 4.22, 35.62], [3.86, 5.05, 35.62], [4.36, 2.56, 35.62], [4.84, 1.17, 34.59], [2.41, 5.33, 34.59], [3.39, 6.43, 33.56], [0.95, 5.61, 33.55], [0.45, 16.42, 33.55], [0.96, 2.27, 33.56], [3.38, 1.45, 33.55], [2.89, 3.95, 33.55], [4.84, 15.03, 32.52], [2.41, 2.56, 32.52], [1.42, 15.31, 31.49], [3.86, 16.14, 31.49], [4.36, 5.33, 31.49], [3.86, 2.84, 31.49], [1.43, 3.66, 31.49], [1.93, 1.17, 31.49], [2.42, 16.39, 30.45], [4.85, 3.94, 30.45], [1.07, 5.04, 29.57], [3.53, 4.37, 29.27], [2.89, 15.04, 29.37], [3.41, 0.8, 29.3], [0.95, 0.0, 29.44], [0.36, 2.5, 29.44], [2.34, 5.41, 28.35], [0.05, 1.06, 28.35], [3.49, 5.87, 27.02], [1.0, 6.18, 27.46], [1.83, 3.87, 27.58], [1.61, 1.47, 27.56], [4.06, 2.25, 27.22], [4.75, 16.46, 27.02], [0.78, 15.34, 25.76], [2.5, 2.62, 26.55], [2.76, 3.94, 25.46], [2.49, 15.55, 25.34], [2.18, 1.52, 25.28], [4.79, 12.18, 44.36], [1.85, 9.77, 43.71], [2.82, 7.35, 44.16], [4.86, 12.25, 42.74], [2.34, 8.36, 42.95], [3.46, 9.24, 41.86], [0.92, 8.33, 41.83], [0.45, 10.9, 41.8], [1.0, 13.42, 41.96], [3.36, 12.63, 41.95], [2.86, 6.82, 41.76], [4.85, 9.45, 40.79], [2.43, 13.74, 40.82], [1.44, 9.77, 39.77], [3.87, 10.6, 39.77], [4.35, 8.09, 39.74], [3.87, 13.91, 39.76], [1.4, 14.74, 39.76], [1.94, 12.28, 39.82], [2.41, 10.89, 38.74], [4.83, 6.71, 38.71], [0.96, 7.82, 37.69], [3.38, 7.0, 37.69], [2.89, 9.49, 37.69], [3.39, 11.97, 37.69], [0.95, 11.16, 37.69], [0.45, 13.65, 37.69], [2.41, 8.1, 36.66], [4.84, 12.26, 36.66], [3.86, 8.38, 35.62], [1.43, 9.2, 35.62], [1.93, 6.72, 35.62], [1.42, 12.54, 35.62], [3.86, 13.36, 35.62], [4.36, 10.87, 35.62], [4.84, 9.49, 34.59], [2.41, 13.65, 34.59], [3.39, 14.75, 33.56], [0.95, 13.93, 33.55], [0.45, 8.1, 33.55], [0.96, 10.59, 33.56], [3.38, 9.77, 33.55], [2.89, 12.26, 33.55], [4.84, 6.72, 32.52], [2.41, 10.88, 32.52], [1.42, 7.0, 31.49], [3.86, 7.82, 31.49], [4.36, 13.65, 31.49], [3.86, 11.15, 31.49], [1.43, 11.98, 31.49], [1.93, 9.49, 31.49], [2.39, 8.11, 30.45], [4.85, 12.27, 30.45], [0.96, 13.43, 29.51], [3.38, 12.54, 29.49], [2.88, 6.78, 29.34], [3.35, 9.2, 29.35], [0.91, 8.35, 29.39], [0.43, 10.81, 29.47], [2.4, 13.62, 28.38], [4.83, 9.48, 28.37], [3.69, 13.73, 27.27], [1.32, 14.55, 27.25], [1.73, 12.08, 27.7], [1.38, 9.73, 27.31], [3.92, 10.7, 27.37], [4.38, 8.2, 27.14], [4.83, 6.78, 26.1], [2.4, 10.97, 26.56], [2.27, 12.27, 25.42], [1.62, 7.27, 25.49], [2.76, 9.8, 25.34]], "largest_force_eV_per_A": 0.164}, "notes_on_the_results": {"warnings": ["Alone, the slab of Nb₂O₅ has states deep in its gap, as a face that isn't fully reconstructed does. Its bare levels, the dipole and the work may therefore be far from a real surface's, and so may the line-up where the crystals hardly bond.", "AlF₃'s bare levels, and so the dipole, are those of its partly filled plane, and may be far from a real surface's. So may the line-up, where the crystals hardly bond.", "The joined cell has rearranged, moving an atom of F in AlF₃ by 2.1 Å, and another search could end elsewhere.", "Alone, the slab of AlF₃ has rearranged, moving an atom of F by 3.0 Å. Its bare levels are that slab's, and the work is measured against it.", "The joined cell is the search's own, and wasn't started again from the lower bare film, so it may not be the lowest. A lower one would have a higher work, and could have another line-up and dipole.", "The comparison with measurements had each search's own bare slabs and joined cell, so it doesn't test a work that is found this way."]}, "run_times": ["structure search with the learned potential PET-MAD and D3 (270 atoms): 1,190 s on 16 vCPUs (AMD EPYC).", "r²SCAN+rVV10 potentials and edges of a bulk crystal in our DFT code, 2 runs (8 to 14 atoms): 8 to 9 s each on 16 vCPUs (AMD EPYC, Intel Xeon).", "HSE06 band edges of a bulk crystal in our DFT code, 2 runs (8 to 14 atoms): 10 to 19 s each on 16 vCPUs (Intel Xeon).", "r²SCAN+rVV10 relaxation of a slab in our DFT code, 5 runs (126 to 270 atoms): 241 to 1,489 s each on 16 vCPUs (AMD EPYC, Intel Xeon).", "r²SCAN+rVV10 single point of a slab in our DFT code, 2 runs (270 atoms): 295 to 938 s each on 60 vCPUs (AMD EPYC, Intel Xeon).", "r²SCAN+rVV10 single point of a slab in our DFT code, 3 runs (126 to 144 atoms): 100 to 108 s each on 16 vCPUs (AMD EPYC).", "r²SCAN+rVV10 relaxation of the film that starts from the table's slab in our DFT code (144 atoms): 666 s on 16 vCPUs (Intel Xeon).", "r²SCAN+rVV10 single point of the film that starts from the table's slab in our DFT code (144 atoms): 102 s on 16 vCPUs (Intel Xeon).", "HSE06 band edges of Nb₂O₅, at listed points and over the zone, in our DFT code (14 atoms): 18 s on 16 vCPUs (AMD EPYC).", "HSE06 band edges of AlF₃, at listed points and over the zone, in our DFT code (8 atoms): 11 s on 16 vCPUs (AMD EPYC)."]}